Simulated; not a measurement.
{"property": "local vibrational modes of a defect", "host": "diamond", "formula": "C", "defect": "O on a site of C", "symbol": "O_C", "charge": "-1", "space_group_of_the_host": "Fd-3m", "series": ["Local modes of an atom on a site of C in diamond", "Local modes of O_C in diamond, by charge", "Local modes of O_C(-1) across hosts"], "method": "Every value is calculated by DFT, and not measured, in the plane-wave PAW program VASP 6.6.1, and is in the meta-GGA r²SCAN unless it's under another method's name. The cell has 96 sites, on the lattice of r²SCAN in our DFT code, with one mean-value k-point, a cutoff of 500 eV and the PAW files C_GW_new and O_GW_new. Its charge has a uniform background, and its forces no correction for that. Each run began with a rough one in PBEsol, from neutral atoms, whose mismatch in charge can set off a BRMIX warning there. The form and spin that it starts from were the lowest at this charge in HSE06, in a search of many sites, shapes and spins in our DFT code, on an earlier build, in which this charge is stable for some Fermi levels. That leaves out states whose carrier spreads into the host's bands. Such a search misses a lower form in about 4% of cases. r²SCAN relaxed that start, and moved the light atom (O#1) by ±0.02 Å along three axes. The other force constants began as the perfect supercell's in r²SCAN, with guessed springs for new bonds. Those that a local mode needs were then calculated, by further moves along it, until at least 95% of it lay along calculated moves. That analysis is by our own code. To compare methods, the screened hybrid HSE06 and the GGAs PBEsol and RPBE were each set to relax the defect in that cell, and to move one light atom there along its stiffest axis. All keep that one lattice. Each method's own would change its values. There is no dispersion term, spin–orbit coupling, temperature or zero-point expansion of the lattice.", "lab_check": "For modes of heavier atoms, r²SCAN passed a check against 45 measured lines in semiconductors, with none in an oxide. It found no mode for one. Its harmonic values of the rest were 2.0% off on average and 9% at worst, and its changes between defects in one host were 8% off, with the right sign in 269 of the 270 that were over 3%. HSE06 was about 2% off, and PBEsol and RPBE 3 to 4% too low. Over both H and heavier atoms, 45 isotope shifts were 4.6% off. Most of the measured lines were read in abstracts, reviews and tables, and no mode in a gap of the host's bands was among them.", "known_error": "In 95 defects in oxides, nitrides and other crystals with wide gaps, a cell of about twice this size changed local modes by 0.5% on average and 2.6% at most, but for one that relaxed otherwise. A 2×2×2 k-mesh changed those of about 120 defects by 0.2% on average and 3% at most. Harder PAW files at 950 eV changed 115 defects' modes by 0.5% on average and 7% at most. Moving every atom changed three defects' by at most 0.2%. A mode near a band's edge can count as local in one cell and not in another, and one can be missed if it's weakly localised, above all in a gap, or if it lies mostly on a displaced neighbour. Under 1,000 cm⁻¹ HSE06's values, which come from its forces, are now and then rough. ", "definitions": "A local mode here lies outside the perfect crystal's phonon bands (over 1% above their top, or in a gap and 2.5% clear of them), and has at least 30% of its kinetic energy on the light atoms and their neighbours. The defect's other atoms may have modes of their own, which are given apart, and only where they were calculated and lie over 2% above the bands. The point group is that of the atoms within about 3 Å of the defect, to 0.05 Å. Modes that it makes degenerate are given as one, at their mean, since the cell's shape and its k-points can split them, and can lower the point group too. Wavenumbers are harmonic unless they're called anharmonic, and are for each element's commonest isotope. Whether a mode shows in infrared absorption or Raman scattering isn't calculated. A light atom's force constants and own wavenumbers are with every other atom held, along its three principal axes, and aren't lines of a spectrum. Its quartiles are those of the wavenumbers among which its kinetic energy along that axis is shared once all atoms move. Inside the host's bands these are rough, since they rest mostly on the perfect crystal's force constants, and are no sharp lines. A small v is a vacancy.", "structure_in_r²SCAN": {"shape": "One O lies 0.39 Å from a 4-fold site of C, with 2 C at 1.40 Å.", "point_group": "Cs, but within 0.15 Å of C2v", "atoms_Å": {"O#1": "0.000 0.000 0.000", "C#2": "-0.629 -0.859 0.910", "C#3": "-0.625 0.915 -0.862", "C#4": "1.452 -1.012 -1.018", "C#5": "1.454 1.076 1.063"}, "largest_force_left_eV/Å": 0.008}, "electrons_in_r²SCAN": {"net_spin_μB": 1, "moments_in_the_atoms'_spheres_μB": {"O#1": 0.1, "C#4": 0.36, "C#5": 0.21}, "least_gap_within_one_spin_at_the_k_point_eV": 0.81, "energies_of_other_net_spins_above_it_unrelaxed_eV": {"3 μB": 1.98}}, "top_of_the_host's_phonon_bands_in_r²SCAN": "1349 cm⁻¹, from the force constants of a perfect cell of 216 sites.", "local_modes": "In r²SCAN none was found about O#1, whose motion is shared among the host's own modes, or only weakly localised.", "light_atoms_in_r²SCAN": [{"atom": "O#1", "neighbours_Å": {"C#2": 1.401, "C#3": 1.404}, "angle_between_them_°": 127, "principal_axes": [{"axis": "-0.01 -0.70 0.71", "force_constant_eV/Å²": 41.9, "own_wavenumber_cm⁻¹": 844, "quartiles_cm⁻¹": [420, 790, 1110]}, {"axis": "1.00 -0.05 -0.03", "force_constant_eV/Å²": 27.3, "own_wavenumber_cm⁻¹": 681, "quartiles_cm⁻¹": [440, 620, 780]}, {"axis": "0.06 0.71 0.70", "force_constant_eV/Å²": 7.75, "own_wavenumber_cm⁻¹": 363, "quartiles_cm⁻¹": [240, 240, 240]}]}], "own_wavenumber_of_O#1_along_its_stiffest_axis": {"by_method_cm⁻¹": {"r²SCAN": 844, "HSE06": 906, "PBEsol": 818, "RPBE": 801}, "methods'_range_as_%_of_their_mean": 12.4}, "bonds_by_method_Å": {"mean from O#1 to C#2 and C#3": {"r²SCAN": 1.402, "HSE06": 1.39, "PBEsol": 1.411, "RPBE": 1.418}}, "host_crystal": {"primitive_cell_Å": ["0.0000 1.7799 -1.7799", "-1.7799 -1.7799 0.0000", "0.0000 1.7799 1.7799"], "supercell_matrices": {"96 sites": [[2, 4, 4], [0, 4, 1], [-2, 0, 3]]}}, "run_times": ["r²SCAN relaxation, force constants and local modes, in VASP, in the small cell (96 atoms): 840 s on 16 vCPUs (AMD EPYC).", "HSE06 relaxation and displacements, in VASP, in the small cell (96 atoms): 1,169 s on 32 vCPUs (Intel Xeon).", "PBEsol relaxation and displacements, in VASP, in the small cell (96 atoms): 506 s on 16 vCPUs (AMD EPYC).", "RPBE relaxation and displacements, in VASP, in the small cell (96 atoms): 468 s on 16 vCPUs (Intel Xeon).", "r²SCAN single point at another spin, in VASP, in the small cell (96 atoms): 128 s on 16 vCPUs (AMD EPYC)."]}